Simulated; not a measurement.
{"material": "R-3m SrSn₂As₂(0001) on Pca2₁ HfO₂(100)", "family": "metals on semiconductors and insulators", "design": {"substrate": "HfO2 Pca2_1", "film": "SrSn2As2", "fit": 1}, "method": "One abrupt interface between two stoichiometric slabs in vacuum, at 0 K, with the film strained to the substrate. Indices are on the axes of each space group's standard setting. Each crystal was relaxed beforehand in r²SCAN+rVV10 in VASP. The learned potential PET-MAD ranked its faces and endings, and with D3 chose the arrangement, and but for magnetic metals and some other magnets set the film's thinning and inner displacements and each slab's far face, which DFT holds as they are. r²SCAN+rVV10 in our DFT code (PAW, 480 eV, dipole correction) relaxed up to 6 Å on each side of the interface, and the same atoms of each slab alone, for up to three pairs of endings. The values are those of the pair with the highest work of separation less the cost of its two cuts, which is the potential's less what the bare slabs gain in DFT. Band edges are those of the unstrained bulk crystals in HSE06, plus any spin–orbit shift from r²SCAN in VASP, lined up by the atoms' potentials in each slab's middle, and followed to the interface along any field there.", "check_against_measurements": {"summary": "The barriers were compared with published measurements on 249 pairs, whatever face was measured and with a pair's two barriers related by its measured gap, and were 0.45 eV off for electrons and 0.53 for holes (root mean square), with the largest misses on wide gaps. Their differences between two substrates under one metal beat predicting none, though for electrons only narrowly without the gaps of over 5 eV, but those between two metals on one substrate didn't: they were 0.44 eV off against 0.38, though 70% of those measured at 0.2 eV or more had the right sign. The works were compared with those of 62 pairs, mostly from liquid drops on ceramics or glass and then raised by 28% (the median by which the solid metals' calculated surface energies exceed their liquids' measured surface tensions), and were 0.76 J/m² too high on average, most of all on nitrides, SiC and diamond, and their differences were worse than predicting none (1.04 against 0.54 J/m²). The dipole is unchecked. Where two metals' barriers were calculated to differ by 0.65 eV or more, the measured difference was typically a third of that, so a ranking of metals is the calculation's, and may not hold in real contacts. The 25 electron barriers that were calculated at 0.6 eV or less, with 1.5 eV or more for holes, were 0.5 eV too low on average. About a fifth of the library was added after this comparison: most of its magnets, ordered alloys and semimetals, every crystal of over 24 atoms, and those with Pr, Nd or a noble gas. Eleven electron barriers with those metals, seven of them Cr's, were then 0.77 eV off, or 0.43 without Cr on BN, which was 2.2 eV too low. Three more were stopped unfinished.", "properties": {"electron barrier": {"bar": "missed, with an error in a change of substrate of 0.63 eV, against a bar of 0.40 and 1.31 for predicting no change", "least_change_taken_as_resolved": "0.65 eV"}, "hole barrier": {"bar": "missed, with an error in a change of substrate of 0.80 eV, against a bar of 0.40 and 1.71 for predicting no change", "least_change_taken_as_resolved": "0.8 eV"}}, "failed": {"a barrier's change between two metals on one substrate": "an error of 0.44 eV, against a bar of 0.40 and 0.38 for predicting no change", "work of separation": "an error in a change of 1.04 J/m², against a bar of 0.45 and 0.54 for predicting no change"}}, "known_limit": "Against measurements of liquid metals on crystals with a gap, this method's works of separation did worse than predicting no change. They are those of ideal, clean faces, and can be many times the measured ones, above all on diamond, SiC and nitrides.", "warnings": ["Nothing tests how far the two crystals would react in time, or whether this interface could be grown. Other faces, endings or oxygen contents can give very different values."], "caution": "Some of these results are doubtful; see the notes after them.", "substrate": {"formula": "HfO2", "space_group": "Pca2_1", "lattice_lengths_A": [5.223, 5.015, 5.037], "face": "(100)", "cells_in_the_ending": 1, "outer_planes_before_relaxing": "O, O at 0.5 Å, Hf at 1.1 Å, Hf at 1.4 Å (the cut goes through a plane of O₂, and leaves it partly filled, with O)", "on_the_relaxed_bare_face": "each element's outermost atom lies at a depth of 0.0 Å for O and 0.9 Å for Hf", "hse06_gap_eV": 6.04, "r2scan_rvv10_gap_without_spin_orbit_coupling_eV": 4.95, "spin_orbit_coupling_included": true, "bare_ionisation_energy_eV": 8.8, "bare_electron_affinity_eV": 2.76}, "film": {"formula": "SrSn2As2", "space_group": "R-3m", "lattice_lengths_A": [4.23, 4.23, 26.685], "face": "(0001)", "cells_in_the_ending": 1, "outer_planes_before_relaxing": "Sn, As at 1.4 Å", "on_the_relaxed_bare_face": "each element's outermost atom lies at a depth of 0.0 Å for Sn, 1.4 Å for As and 3.4 Å for Sr", "note": "The lattice lengths are the unstrained crystal's, and the bare levels the strained film's.", "bare_work_function_eV": 3.79}, "fit": "5 cells of SrSn₂As₂(0001) on 3 of HfO₂(100), with [10-10] along [011], in 75.8 Å² and 176 atoms; the film is strained by +0.8% and −3.0% in the plane and +1.5% along its normal", "values": {"electron_barrier_eV": 1.67, "hole_barrier_eV": 4.37, "work_of_separation_J_per_m2": 0.45, "shortest_distance_across_A": 2.97, "interface_dipole_eV": -0.63}, "standard_errors": {"electron_barrier_eV": 0.11, "hole_barrier_eV": 0.11, "interface_dipole_eV": 0.11}, "definitions": {"electron_barrier_eV": "The substrate's conduction edge less the Fermi level.", "hole_barrier_eV": "The Fermi level less the substrate's valence edge.", "work_of_separation_J_per_m2": "The energy to part the interface into two relaxed slabs, with the film still strained.", "shortest_distance_across_A": "The shortest distance between an atom of the substrate and one of the film.", "interface_dipole_eV": "How far joining raises the film's levels against the substrate's, from where a common vacuum level puts them.", "standard_errors": "Rough allowances for tied endings, a field in a slab, charge in r²SCAN's bands or a semimetal's gap on the k-mesh. They aren't statistical, and leave out the method's own error."}, "search": ["the learned potential PET-MAD, with D3's dispersion, relaxed 32 placings, and has a work of separation of 0.52 J/m² for this one", "HfO₂ ends, before relaxing and in one cell of its face, in O, O at 0.5 Å, Hf at 1.1 Å, Hf at 1.4 Å (the cut goes through a plane of O₂, and leaves it partly filled, with O)", "SrSn₂As₂ ends, before relaxing and in one cell of its face, in Sn, As at 1.4 Å"], "other_endings": [], "bonding": "shortest distance across 2.97 Å (Sn–O, the film's atom first); contacts within 1.17 times their covalent radii and 0.7 Å of both atoms' shortest: Sn–Hf 6.6 per nm² at 3.18–3.57 Å", "structure": {"cell_A": [[5.015, 5.037, 0.0], [-10.029, 5.037, 0.0], [0.0, 0.0, 50.4]], "symbols": "O O Hf Hf O O O O Hf Hf O O O O Hf Hf O O O O Hf Hf O O O O Hf Hf O O O O Hf Hf O O O O Hf Hf O O O O Hf Hf O O O O Hf Hf O O O O Hf Hf O O O O Hf Hf O O O O Hf Hf O O O O Hf Hf O O O O Hf Hf O O O O Hf Hf O O O O Hf Hf O O O O Hf Hf O O O O Hf Hf O O O O Hf Hf O O O O Hf Hf O O O O Hf Hf O O Sn As Sr As Sn Sn As Sr As Sn Sn As Sr As Sn Sn As Sr As Sn Sn As Sr As Sn Sn As Sr As Sn Sn As Sr As Sn Sn As Sr As Sn Sn As Sr As Sn Sn As Sr As Sn", "substrate_atoms": 126, "positions_from_the_learned_potential_A": [[-5.0, 3.82, 7.25], [-2.55, 6.16, 7.44], [-3.81, 7.57, 8.19], [-1.22, 4.99, 8.37], [-2.29, 8.47, 9.05], [-4.93, 6.32, 9.3], [-4.91, 8.83, 9.84], [-2.28, 5.88, 10.18], [-1.2, 7.55, 10.78], [-3.84, 5.01, 11.1], [-2.84, 8.31, 11.67], [-0.18, 6.3, 12.09], [-5.21, 3.77, 12.4], [-2.87, 5.73, 12.89], [-3.85, 7.56, 13.41], [-1.17, 5.04, 13.75], [-2.15, 8.25, 14.26], [-4.81, 6.3, 14.8], [-4.81, 8.82, 14.96], [-2.15, 5.73, 15.5], [-1.17, 7.56, 16.02], [-3.85, 5.04, 16.36], [-2.87, 8.25, 16.88], [-0.2, 6.3, 17.41], [-5.22, 3.78, 17.57], [-2.87, 5.73, 18.11], [-3.85, 7.56, 18.63], [-1.17, 5.04, 18.97], [-2.15, 8.25, 19.49], [-4.82, 6.29, 19.99], [-4.83, 8.82, 20.28], [-2.19, 5.79, 20.71], [-1.2, 7.53, 21.26], [-3.84, 5.05, 21.59], [-2.75, 8.41, 22.18], [-0.1, 6.35, 22.56], [-5.1, 3.85, 23.11], [-2.72, 5.96, 23.32], [-3.8, 7.54, 23.94], [-1.19, 5.13, 24.22], [-2.5, 8.67, 24.95], [-5.02, 6.45, 25.12], [-5.0, 8.85, 7.25], [-7.57, 6.16, 7.44], [1.2, 2.53, 8.19], [-6.24, 4.99, 8.37], [2.72, 3.43, 9.05], [0.08, 1.29, 9.3], [0.11, 3.79, 9.84], [-7.29, 5.88, 10.18], [-6.21, 7.55, 10.78], [-8.85, 5.01, 11.1], [2.18, 3.27, 11.67], [-5.2, 6.3, 12.09], [-5.21, 8.81, 12.4], [-7.88, 5.73, 12.89], [1.17, 2.52, 13.41], [-6.18, 5.04, 13.75], [2.87, 3.21, 14.26], [0.2, 1.26, 14.8], [0.2, 3.78, 14.96], [-7.16, 5.73, 15.5], [-6.18, 7.56, 16.02], [-8.86, 5.04, 16.36], [2.15, 3.21, 16.88], [-5.22, 6.3, 17.41], [-5.22, 8.82, 17.57], [-7.88, 5.73, 18.11], [1.17, 2.52, 18.63], [-6.18, 5.04, 18.97], [2.87, 3.21, 19.49], [0.19, 1.26, 19.99], [0.18, 3.78, 20.3], [-7.19, 5.8, 20.71], [-6.2, 7.54, 21.26], [-8.84, 5.06, 21.58], [2.24, 3.34, 22.21], [-5.13, 6.33, 22.54], [-5.12, 8.87, 23.01], [-7.74, 5.94, 23.37], [1.21, 2.48, 23.98], [-6.21, 5.08, 24.25], [2.56, 3.64, 24.94], [-0.04, 1.31, 25.14], [0.01, 3.82, 7.25], [2.46, 6.16, 7.44], [-3.81, 2.53, 8.19], [3.79, 4.99, 8.37], [-2.29, 3.43, 9.05], [0.08, 6.32, 9.3], [-4.91, 3.79, 9.84], [2.74, 5.88, 10.18], [-1.2, 2.52, 10.78], [1.18, 5.01, 11.1], [-2.84, 3.27, 11.67], [-0.18, 1.26, 12.09], [-0.19, 3.77, 12.4], [2.15, 5.73, 12.89], [-3.85, 2.52, 13.41], [3.85, 5.04, 13.75], [-2.15, 3.21, 14.26], [0.2, 6.3, 14.8], [-4.81, 3.78, 14.96], [2.87, 5.73, 15.5], [-1.17, 2.52, 16.02], [1.17, 5.04, 16.36], [-2.87, 3.21, 16.88], [-0.2, 1.26, 17.41], [-0.2, 3.78, 17.57], [2.15, 5.73, 18.11], [-3.85, 2.52, 18.63], [3.85, 5.04, 18.97], [-2.15, 3.21, 19.49], [0.19, 6.29, 20.0], [-4.84, 3.78, 20.3], [2.83, 5.78, 20.72], [-1.2, 2.49, 21.26], [1.18, 5.05, 21.6], [-2.76, 3.36, 22.19], [-0.09, 1.32, 22.55], [-0.1, 3.85, 23.11], [2.31, 5.95, 23.33], [-3.75, 2.51, 23.96], [3.82, 5.04, 24.19], [-2.45, 3.68, 24.94], [0.02, 6.43, 25.14], [1.1, 2.98, 43.15], [-0.58, 1.29, 41.74], [-1.26, 3.62, 39.8], [1.06, 2.93, 37.8], [0.39, 5.28, 36.42], [-1.29, 3.59, 34.14], [1.05, 2.92, 32.77], [-0.63, 1.23, 30.76], [-1.35, 3.58, 28.88], [1.0, 2.94, 27.45], [-1.9, 6.01, 43.15], [-3.59, 4.31, 41.74], [-4.27, 6.64, 39.8], [-1.95, 5.95, 37.8], [-2.62, 8.3, 36.42], [-4.29, 6.61, 34.14], [-1.96, 5.94, 32.77], [-3.66, 4.25, 30.76], [-4.33, 6.6, 28.78], [-1.99, 5.89, 27.43], [-2.91, 1.98, 43.15], [0.42, 5.32, 41.74], [-0.26, 7.65, 39.8], [-2.95, 1.92, 37.8], [-3.62, 4.27, 36.42], [-0.28, 7.62, 34.14], [-2.96, 1.91, 32.77], [0.38, 5.25, 30.77], [-0.3, 7.55, 28.81], [-2.95, 1.85, 27.43], [-4.91, 9.03, 43.15], [-6.6, 7.34, 41.74], [2.75, 4.63, 39.8], [-4.96, 8.97, 37.8], [-0.61, 1.25, 36.42], [2.73, 4.6, 34.14], [-4.97, 8.97, 32.77], [-6.66, 7.26, 30.75], [2.73, 4.56, 28.87], [-5.01, 8.94, 27.37], [-5.92, 5.0, 43.15], [-2.58, 8.34, 41.74], [-8.28, 5.64, 39.8], [-5.96, 4.94, 37.8], [-6.63, 7.29, 36.42], [-8.31, 5.61, 34.14], [-5.97, 4.94, 32.77], [-2.65, 8.27, 30.74], [-8.35, 5.58, 28.77], [-5.98, 4.87, 27.46]], "relaxed_positions_A": [[-5.0, 3.82, 7.25], [-2.55, 6.16, 7.44], [-3.81, 7.57, 8.19], [-1.22, 4.99, 8.37], [-2.29, 8.47, 9.05], [-4.93, 6.32, 9.3], [-4.91, 8.83, 9.84], [-2.28, 5.88, 10.18], [-1.2, 7.55, 10.78], [-3.84, 5.01, 11.1], [-2.84, 8.31, 11.67], [-0.18, 6.3, 12.09], [-5.21, 3.77, 12.4], [-2.87, 5.73, 12.89], [-3.85, 7.56, 13.41], [-1.17, 5.04, 13.75], [-2.15, 8.25, 14.26], [-4.81, 6.3, 14.8], [-4.81, 8.82, 14.96], [-2.15, 5.73, 15.5], [-1.17, 7.56, 16.02], [-3.85, 5.04, 16.36], [-2.87, 8.25, 16.88], [-0.2, 6.3, 17.41], [-5.22, 3.78, 17.57], [-2.87, 5.73, 18.11], [-3.85, 7.56, 18.63], [-1.17, 5.04, 18.97], [-2.15, 8.25, 19.49], [-4.82, 6.29, 19.98], [-4.82, 8.82, 20.27], [-2.17, 5.77, 20.71], [-1.19, 7.53, 21.27], [-3.83, 5.04, 21.6], [-2.77, 8.38, 22.16], [-0.11, 6.32, 22.54], [-5.11, 3.83, 23.1], [-2.72, 5.94, 23.3], [-3.81, 7.53, 23.95], [-1.2, 5.11, 24.22], [-2.49, 8.64, 24.91], [-5.04, 6.45, 25.09], [-5.0, 8.85, 7.25], [-7.57, 6.16, 7.44], [1.2, 2.53, 8.19], [-6.24, 4.99, 8.37], [2.72, 3.43, 9.05], [0.08, 1.29, 9.3], [0.11, 3.79, 9.84], [-7.29, 5.88, 10.18], [-6.21, 7.55, 10.78], [-8.85, 5.01, 11.1], [2.18, 3.27, 11.67], [-5.2, 6.3, 12.09], [-5.21, 8.81, 12.4], [-7.88, 5.73, 12.89], [1.17, 2.52, 13.41], [-6.18, 5.04, 13.75], [2.87, 3.21, 14.26], [0.2, 1.26, 14.8], [0.2, 3.78, 14.96], [-7.16, 5.73, 15.5], [-6.18, 7.56, 16.02], [-8.86, 5.04, 16.36], [2.15, 3.21, 16.88], [-5.22, 6.3, 17.41], [-5.22, 8.82, 17.57], [-7.88, 5.73, 18.11], [1.17, 2.52, 18.63], [-6.18, 5.04, 18.97], [2.87, 3.21, 19.49], [0.2, 1.26, 19.98], [0.18, 3.78, 20.28], [-7.18, 5.78, 20.71], [-6.19, 7.54, 21.27], [-8.83, 5.05, 21.59], [2.22, 3.31, 22.17], [-5.14, 6.31, 22.52], [-5.13, 8.85, 23.0], [-7.75, 5.92, 23.35], [1.2, 2.47, 23.98], [-6.21, 5.06, 24.24], [2.57, 3.6, 24.89], [-0.03, 1.3, 25.13], [0.01, 3.82, 7.25], [2.46, 6.16, 7.44], [-3.81, 2.53, 8.19], [3.79, 4.99, 8.37], [-2.29, 3.43, 9.05], [0.08, 6.32, 9.3], [-4.91, 3.79, 9.84], [2.74, 5.88, 10.18], [-1.2, 2.52, 10.78], [1.18, 5.01, 11.1], [-2.84, 3.27, 11.67], [-0.18, 1.26, 12.09], [-0.19, 3.77, 12.4], [2.15, 5.73, 12.89], [-3.85, 2.52, 13.41], [3.85, 5.04, 13.75], [-2.15, 3.21, 14.26], [0.2, 6.3, 14.8], [-4.81, 3.78, 14.96], [2.87, 5.73, 15.5], [-1.17, 2.52, 16.02], [1.17, 5.04, 16.36], [-2.87, 3.21, 16.88], [-0.2, 1.26, 17.41], [-0.2, 3.78, 17.57], [2.15, 5.73, 18.11], [-3.85, 2.52, 18.63], [3.85, 5.04, 18.97], [-2.15, 3.21, 19.49], [0.2, 6.29, 19.98], [-4.84, 3.78, 20.28], [2.85, 5.77, 20.71], [-1.18, 2.49, 21.27], [1.19, 5.04, 21.6], [-2.78, 3.32, 22.16], [-0.1, 1.29, 22.54], [-0.11, 3.83, 23.08], [2.3, 5.92, 23.31], [-3.76, 2.48, 23.96], [3.82, 5.03, 24.19], [-2.45, 3.64, 24.9], [0.04, 6.38, 25.12], [1.11, 2.99, 43.12], [-0.57, 1.3, 41.71], [-1.26, 3.63, 39.76], [1.07, 2.93, 37.77], [0.4, 5.29, 36.39], [-1.28, 3.6, 34.11], [1.06, 2.93, 32.74], [-0.62, 1.24, 30.74], [-1.36, 3.58, 28.82], [0.97, 2.98, 27.38], [-1.9, 6.01, 43.12], [-3.58, 4.32, 41.71], [-4.27, 6.65, 39.76], [-1.94, 5.96, 37.77], [-2.61, 8.31, 36.39], [-4.29, 6.62, 34.11], [-1.95, 5.95, 32.74], [-3.66, 4.25, 30.75], [-4.34, 6.59, 28.73], [-2.02, 5.89, 27.37], [-2.9, 1.98, 43.12], [0.43, 5.33, 41.71], [-0.25, 7.66, 39.76], [-2.94, 1.93, 37.77], [-3.61, 4.28, 36.39], [-0.28, 7.63, 34.11], [-2.95, 1.92, 32.74], [0.38, 5.25, 30.75], [-0.3, 7.54, 28.74], [-2.92, 1.82, 27.37], [-4.91, 9.03, 43.12], [-6.59, 7.34, 41.71], [2.75, 4.64, 39.76], [-4.95, 8.98, 37.77], [-0.6, 1.26, 36.39], [2.73, 4.6, 34.11], [-4.96, 8.97, 32.74], [-6.65, 7.26, 30.75], [2.74, 4.54, 28.82], [-5.02, 8.92, 27.3], [-5.91, 5.0, 43.12], [-2.58, 8.35, 41.71], [-8.28, 5.64, 39.76], [-5.95, 4.95, 37.77], [-6.62, 7.3, 36.39], [-8.3, 5.61, 34.11], [-5.96, 4.94, 32.74], [-2.64, 8.28, 30.73], [-8.35, 5.58, 28.68], [-5.98, 4.84, 27.41]], "largest_force_eV_per_A": 0.078}, "notes_on_the_results": {"warnings": ["HfO₂'s bare levels, and so the dipole, are those of its partly filled plane, and may be far from a real surface's. So may the line-up, where the crystals hardly bond.", "SrSn₂As₂ has few states at its Fermi level, which its faces, strain or doping can therefore move, and it's calculated without spin–orbit coupling. On this k-mesh its slab shows a gap of 0.22 eV, within which that level is unsure, and the standard errors allow half of it."]}, "run_times": ["structure search with the learned potential PET-MAD and D3 (176 atoms): 430 s on 16 vCPUs (AMD EPYC).", "r²SCAN+rVV10 potentials and edges of a bulk crystal in our DFT code (12 atoms): 10 s on 16 vCPUs (Intel Xeon).", "HSE06 band edges of a bulk crystal in our DFT code (12 atoms): 11 s on 16 vCPUs (AMD EPYC).", "r²SCAN+rVV10 relaxation of a slab in our DFT code, 3 runs (50 to 176 atoms): 77 to 1,277 s each on 16 vCPUs (AMD EPYC).", "r²SCAN+rVV10 single point of a slab in our DFT code (176 atoms): 503 s on 60 vCPUs (AMD EPYC).", "r²SCAN+rVV10 single point of a slab in our DFT code, 2 runs (50 to 126 atoms): 126 to 468 s each on 16 vCPUs (AMD EPYC)."]}